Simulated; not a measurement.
{"title": "Be dissolved in ordered TiTaN₂", "series": ["Be in conducting nitrides, between the sites", "Be in conducting nitrides, on a metal's site", "Be in conducting nitrides, on a non-metal's site", "Guests in ordered TiTaN₂, between the sites", "Guests in ordered TiTaN₂, on the N site", "Guests in ordered TiTaN₂, on the Ta site", "Guests in ordered TiTaN₂, on the Ti site"], "method": "Plane-wave PAW DFT in our DFT code, in a neutral periodic cell of the ideal crystal, of fixed size, at 0 K, with no zero-point energy or spin–orbit coupling. The learned potential PET-OMat-S 1.0 proposed starting structures, and gives none of the values. r²SCAN relaxed them with quicker settings: a 2×2×2 k-mesh, a smearing of 0.2 eV, coarser grids, larger cores for a host's late metals, and plane waves that fade out around 390 eV. r²SCAN's energies are single points at those structures, on a 6×6×6 mesh (interpolated from a coarser one) with that cutoff at 510 eV and a search for lower electronic and magnetic states, and are extrapolated from a smearing of 0.1 eV to none. PBEsol, RPBE and optB86b-vdW gave single points on the coarse mesh, with spin only where r²SCAN has moments and with those structures stretched to each one's own lattice, and take r²SCAN's correction for the mesh. Tantalum has 13 valence electrons.", "definitions": "A solution energy is that of putting one guest atom in the crystal, and is positive where that costs energy. The guest comes from hexagonal close-packed Be. A removed host atom joins its own pure element (hexagonal close-packed Ti; body-centred cubic Ta; N₂ gas), so energies for different sites aren't for one equilibrium. A relaxation volume is by how much the defect would swell the crystal at a fixed shape (which the bulk modulus also assumes), from the cell's pressure. The strain energy is roughly what that swelling would take off the solution energy, and hasn't been taken off.", "known_errors": "These solution energies haven't been checked against measurements. In tests, a final mesh 1.6 times as dense moved 9 solution energies by 0.03 eV on average (0.9% of their size, and 0.06 eV at most). Cells of twice the size moved 15 solution energies by 0.05 eV on average (1.4% of their size, and 0.19 eV at most). VASP in our DFT code's place moved 9 solution energies by 0.01 eV on average (0.3% of their size, and 0.03 eV at most).", "host": {"name": "ordered TiTaN₂", "structure": "rock salt with its two metals in the γ-LiFeO₂ order, as a model of the random alloy", "space_group": "I4_1/amd (141)", "r²SCAN lattice constants, Å": [4.319, 4.319, 8.647], "r²SCAN bulk modulus, GPa": 322, "supercell": "128 sites, at least 12.22 Å from their images", "formation energy, eV per atom": {"r²SCAN": -1.5, "PBEsol": -1.53, "RPBE": -1.12, "optB86b-vdW": -1.53}, "r²SCAN mean Bader charges, e": {"Ti": 1.74, "Ta": 2.06, "N": -1.9}}, "sites": {"on the Ti site": {"solution energy, eV": {"against pure Ti": {"r²SCAN": 1.74, "PBEsol": 2.43, "RPBE": 1.83, "optB86b-vdW": 2.18}}, "agreement": "r²SCAN, PBEsol, RPBE and optB86b-vdW put it from 1.74 to 2.43 eV, a spread of 40% of r²SCAN's value.", "in r²SCAN": {"guest's nearest atoms' distances, Å": {"N": [1.75, 1.75, 1.88, 1.92]}, "guest's Bader charge, e": 1.74, "guest's Bader volume, Å³": 1.7, "guest's moment, μB": 0.0, "relaxation volume, Å³": -1.8, "those distances in the perfect crystal, Å": {"N": [2.14, 2.14, 2.16, 2.16, 2.16, 2.16]}, "guest's distance from the site, Å": 0.55, "largest move of a host atom, Å": 0.32, "strain energy of the fixed cell, eV": 0.0, "atoms around the guest (x y z from it, Å)": "N -1.71 0.35 0.01; N 0.37 -1.71 0.02; N 0.39 0.37 -1.80; N 0.39 0.38 1.85; Ta -1.83 -1.89 0.02; N 0.40 2.62 0.04; N 2.63 0.39 -0.01; Ti -1.67 0.42 -2.18; Ta 0.39 -1.71 -2.20; Ta -1.69 0.40 2.23; Ti 0.41 -1.68 2.23; Ta 2.58 -1.69 0.04; Ta -1.70 2.58 0.00; Ti 2.44 0.40 -2.14; Ta 0.40 2.45 -2.14; Ti 0.40 2.44 2.17; Ta 2.47 0.40 2.15; N -1.77 -1.75 -2.16; N -1.76 -1.76 2.20"}}, "on the Ta site": {"solution energy, eV": {"against pure Ta": {"r²SCAN": 0.22, "PBEsol": 1.05, "RPBE": 0.42, "optB86b-vdW": 0.76}}, "agreement": "r²SCAN, PBEsol, RPBE and optB86b-vdW put it from 0.22 to 1.05 eV, a spread of 377% of r²SCAN's value.", "in r²SCAN": {"guest's nearest atoms' distances, Å": {"N": [1.71, 1.72, 1.77]}, "guest's Bader charge, e": 1.74, "guest's Bader volume, Å³": 1.7, "guest's moment, μB": 0.0, "relaxation volume, Å³": -3.1, "those distances in the perfect crystal, Å": {"N": [2.16, 2.16, 2.16, 2.16, 2.19, 2.19]}, "guest's distance from the site, Å": 0.63, "largest move of a host atom, Å": 0.27, "strain energy of the fixed cell, eV": 0.01, "atoms around the guest (x y z from it, Å)": "N 1.65 0.21 -0.39; N -0.39 0.21 1.66; N -0.41 -1.67 -0.42; N -0.43 2.22 -0.44; Ti 1.83 0.21 1.76; Ti 1.67 -2.00 -0.40; Ta -0.47 -2.00 1.68; N -0.44 0.22 -2.64; N -2.65 0.22 -0.41; Ti 1.65 2.40 -0.42; Ta -0.45 2.42 1.64; Ti -2.57 0.22 1.64; Ta 1.64 0.25 -2.58; N 1.71 -1.94 1.76; Ti -0.43 -1.90 -2.46; Ti -2.49 -1.90 -0.42; N 1.71 2.36 1.75; Ti -0.44 2.34 -2.45; Ti -2.50 2.33 -0.42"}}, "on the N site": {"solution energy, eV": {"against pure N": {"r²SCAN": 3.71, "PBEsol": 4.34, "RPBE": 3.18, "optB86b-vdW": 4.13}}, "agreement": "r²SCAN, PBEsol, RPBE and optB86b-vdW put it from 3.18 to 4.34 eV, a spread of 31% of r²SCAN's value.", "in r²SCAN": {"guest's nearest atoms' distances, Å": {"Ti": [2.14, 2.16, 2.16], "Ta": [2.17, 2.18, 2.21]}, "guest's Bader charge, e": 0.06, "guest's Bader volume, Å³": 6.2, "guest's moment, μB": 0.0, "relaxation volume, Å³": 6.0, "those distances in the perfect crystal, Å": {"Ti": [2.14, 2.16, 2.16], "Ta": [2.16, 2.16, 2.19]}, "guest's distance from the site, Å": 0.03, "largest move of a host atom, Å": 0.12, "strain energy of the fixed cell, eV": 0.03, "atoms around the guest (x y z from it, Å)": "Ti 0.00 -0.02 2.14; Ti -0.02 -2.15 -0.10; Ti -0.01 2.16 -0.05; Ta 2.17 -0.01 -0.06; Ta -2.18 0.00 -0.05; Ta -0.01 0.04 -2.20; N 0.00 2.18 2.12; N 0.00 -2.21 2.11; N 2.19 0.02 2.14; N -2.20 0.02 2.17; N 2.17 2.20 -0.09; N 2.18 -2.19 -0.07; N -2.19 -2.20 -0.07; N -2.18 2.22 -0.10; N 0.01 -2.18 -2.23; N 2.16 0.00 -2.27; N 0.01 2.21 -2.24; N -2.18 -0.03 -2.29"}}, "added, as an interstitial": {"solution energy, eV": {"r²SCAN": 3.63, "PBEsol": 3.97, "RPBE": 3.66, "optB86b-vdW": 3.78}, "agreement": "r²SCAN, PBEsol, RPBE and optB86b-vdW put it from 3.63 to 3.97 eV, a spread of 9% of r²SCAN's value.", "in r²SCAN": {"form": "The guest lies off the sites, 1.82 Å from the nearest.", "guest's nearest atoms' distances, Å": {"N": [1.67, 1.67, 1.73, 1.73]}, "guest's Bader charge, e": 1.67, "guest's Bader volume, Å³": 1.3, "guest's moment, μB": 0.0, "relaxation volume, Å³": 9.8, "atoms around the guest (x y z from it, Å)": "N -0.98 -0.92 0.99; N 0.98 -0.92 -0.99; N 0.98 1.03 0.98; N -0.98 1.03 -0.98; Ti -1.30 -1.22 -1.29; Ti 1.30 -1.22 1.29; Ta -1.27 1.36 1.28; Ta 1.27 1.36 -1.28", "strain energy of the fixed cell, eV": 0.08}}}, "run_times": ["r²SCAN relaxation of the perfect supercell, in our DFT code (128 atoms): 82 s on 16 vCPUs (AMD EPYC).", "r²SCAN single points at the full cutoff, on the fine mesh with a search for lower electronic states, and on the coarse mesh, in our DFT code (128 atoms): 733 s on 32 vCPUs (AMD EPYC).", "single points in PBEsol, RPBE, optB86b-vdW, in our DFT code (128 atoms): 118 s on 8 vCPUs (AMD EPYC).", "relaxations of a reference crystal or molecule in each functional, in our DFT code, 10 runs (1 to 8 atoms): 5 to 110 s each on 8 vCPUs (AMD EPYC).", "a search for single sites' forms with the learned potential PET-OMat-S 1.0, which only proposes structures, 3 runs (128 atoms): 94 to 162 s each on 4 vCPUs (AMD EPYC).", "r²SCAN relaxations of one site, in our DFT code, 3 runs (128 atoms): 200 to 415 s each on 8 vCPUs (AMD EPYC 9755).", "r²SCAN single points at the full cutoff, on the fine mesh with a search for lower electronic states, and on the coarse mesh, in our DFT code, 6 runs (128 to 129 atoms): 43 to 59 s each on one H100.", "single points in PBEsol, RPBE, optB86b-vdW, in our DFT code, 4 runs (128 to 129 atoms): 10 to 21 s each on one H100.", "a search for forms and paths with the learned potential PET-OMat-S 1.0, which only proposes structures (129 atoms): 682 s on 8 vCPUs (AMD EPYC).", "a stretch of the search for the lowest path, which is many r²SCAN relaxations and elastic bands, in our DFT code (129 atoms): 89 s on one H100."]}